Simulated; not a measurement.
{"series": "The 180° wall on (21-30), an IDB* with a kink every 2½ cells, whose step moves those kinks, in AlN alloyed with Ga, in arrangement 2", "what_changes": "the share of its Al that is replaced", "about": "These values are gathered from the members' own records, and the series may have further members that aren't given here. A pair of members is compared in the methods that have both. The methods disagree on it if two put it in opposite orders, each by more than any stated margin, and it's otherwise too close to tell if one is within that margin. Signs are counted likewise. A percentage is null where the mean size is within the margin. Agreement between methods doesn't show that they're right.", "quantities": [{"quantity": "the wall's energy, in mJ/m²", "methods_and_checks": ["Plane-wave PAW DFT at 0 K in the DFT code. The structures are r²SCAN+rVV10's, and the other methods are single points on those, scaled to their own lattices. No directly measured wall energy was found to check these against."], "members": [{"member": "8.3%", "r²SCAN+rVV10": 298.0, "r²SCAN": 284.0, "PBEsol": 293.0, "LDA": 308.0, "HSE06": 287.0}, {"member": "16.7%", "r²SCAN+rVV10": 312.0, "r²SCAN": 297.0, "PBEsol": 304.0, "LDA": 321.0, "HSE06": 299.0}, {"member": "25.0%", "r²SCAN+rVV10": 322.0, "r²SCAN": 306.0, "PBEsol": 312.0, "LDA": 330.0, "HSE06": 307.0}, {"member": "33.3%", "r²SCAN+rVV10": 327.0, "r²SCAN": 311.0, "PBEsol": 315.0, "LDA": 334.0, "HSE06": 310.0}, {"member": "41.7%", "r²SCAN+rVV10": 336.0, "r²SCAN": 319.0, "PBEsol": 321.0, "LDA": 341.0, "HSE06": 318.0}, {"member": "50.0%", "r²SCAN+rVV10": 347.0, "r²SCAN": 330.0, "PBEsol": 332.0, "LDA": 353.0, "HSE06": 327.0}, {"member": "58.3%", "r²SCAN+rVV10": 352.0, "r²SCAN": 335.0, "PBEsol": 335.0, "LDA": 357.0, "HSE06": 331.0}, {"member": "66.7%", "r²SCAN+rVV10": 362.0, "r²SCAN": 344.0, "PBEsol": 342.0, "LDA": 366.0, "HSE06": 339.0}, {"member": "75.0%", "r²SCAN+rVV10": 371.0, "r²SCAN": 353.0, "PBEsol": 349.0, "LDA": 374.0, "HSE06": 347.0}, {"member": "83.3%", "r²SCAN+rVV10": 375.0, "r²SCAN": 356.0, "PBEsol": 352.0, "LDA": 377.0, "HSE06": 350.0}, {"member": "91.7%", "r²SCAN+rVV10": 384.0, "r²SCAN": 365.0, "PBEsol": 359.0, "LDA": 385.0, "HSE06": 358.0}], "agreement": {"margin": 10.0, "all methods": {"on_each_member's_sign": {"agree": 11, "disagree": 0}, "on_each_pair's_order": {"agree": 42, "disagree": 0, "too_close_to_tell": 13}}, "r²SCAN against r²SCAN+rVV10": {"on_each_member's_sign": {"agree": 11, "disagree": 0}, "on_each_pair's_order": {"agree": 47, "disagree": 0, "too_close_to_tell": 8}, "mean_difference": -16.9, "mean_absolute_difference_as_percent_of_the_mean_size": 4.9, "mean_absolute_difference_in_changes_between_members_as_percent_of_their_mean_size": 5.6}, "PBEsol against r²SCAN+rVV10": {"on_each_member's_sign": {"agree": 11, "disagree": 0}, "on_each_pair's_order": {"agree": 43, "disagree": 0, "too_close_to_tell": 12}, "mean_difference": -15.6, "mean_absolute_difference_as_percent_of_the_mean_size": 4.5, "mean_absolute_difference_in_changes_between_members_as_percent_of_their_mean_size": 23.4}, "LDA against r²SCAN+rVV10": {"on_each_member's_sign": {"agree": 11, "disagree": 0}, "on_each_pair's_order": {"agree": 47, "disagree": 0, "too_close_to_tell": 8}, "mean_difference": 5.45, "mean_absolute_difference_as_percent_of_the_mean_size": 1.6, "mean_absolute_difference_in_changes_between_members_as_percent_of_their_mean_size": 10.4}, "HSE06 against r²SCAN+rVV10": {"on_each_member's_sign": {"agree": 11, "disagree": 0}, "on_each_pair's_order": {"agree": 46, "disagree": 0, "too_close_to_tell": 9}, "mean_difference": -19.4, "mean_absolute_difference_as_percent_of_the_mean_size": 5.6, "mean_absolute_difference_in_changes_between_members_as_percent_of_their_mean_size": 18.0}}}]}